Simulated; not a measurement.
{"formula": "Ti5NbBi2", "space_group": "P-4m2", "property": "a calculation that gave no result", "of": {"calculation": "magnetocrystalline anisotropy", "settings": {"functional": "r2SCAN", "self-consistent": false}}, "method": {"name": "magnetocrystalline anisotropy, for the crystal as relaxed in r²SCAN", "program": "dft"}, "notes": ["The remaining notes are on the crystal's structure and ground state.", "r²SCAN can give a metal moments that are too large, or that the real one lacks, and can choose the wrong order."], "structure": {"cell": {"a": 5.321, "c": 5.318}, "sites": [["Ti", "1a", 0, 0, 0], ["Ti", "4k", 0.2473, 0.5, 0.2643], ["Nb", "1d", 0, 0, 0.5], ["Bi", "2g", 0, 0.5, 0.7628]], "relaxed_in": "r²SCAN", "starting_structure": "a guess, made by putting other elements into another crystal's structure, and relaxing or resizing it with learned potentials"}, "ground_state": {"method": "r²SCAN", "program": "dft", "energy_above_hull_meV_per_atom": 26, "magnetic_order": "ferromagnetic"}, "notes_on_the_results": {"notes": ["The anisotropy is not settled, since the spins' response to spin–orbit coupling could not be solved."]}, "run_times": {"this_calculation": ["r²SCAN single point with force-theorem magnetic anisotropy, stopped by an error (8 atoms, 250 k-points, spin-polarised): 36 s on 16 vCPUs (AMD EPYC)."]}}